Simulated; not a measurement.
{"material": "I4/mmm WSi₂(001) on C2/c Y₂SiO₅(10-1)", "family": "metals on semiconductors and insulators", "design": {"substrate": "Y2SiO5", "film": "WSi2", "fit": 1}, "method": "One abrupt interface between two stoichiometric slabs in vacuum, at 0 K, with the film strained to the substrate. Indices are on the axes of each space group's standard setting. Each crystal was relaxed beforehand in r²SCAN+rVV10 in VASP. The learned potential PET-MAD ranked its faces and endings, and with D3 chose the arrangement, and but for magnetic metals and some other magnets set the film's thinning and inner displacements and each slab's far face, which DFT holds as they are. r²SCAN+rVV10 in our DFT code (PAW, 480 eV, dipole correction) relaxed up to 6 Å on each side of the interface, and the same atoms of each slab alone, for up to three pairs of endings. The values are those of the pair with the highest work of separation less the cost of its two cuts, which is the potential's less what the bare slabs gain in DFT. Band edges are those of the unstrained bulk crystals in HSE06, plus any spin–orbit shift from r²SCAN in VASP, lined up by the atoms' potentials in each slab's middle, and followed to the interface along any field there.", "check_against_measurements": {"summary": "The barriers were compared with published measurements on 249 pairs, whatever face was measured and with a pair's two barriers related by its measured gap, and were 0.45 eV off for electrons and 0.53 for holes (root mean square), with the largest misses on wide gaps. Their differences between two substrates under one metal beat predicting none, though for electrons only narrowly without the gaps of over 5 eV, but those between two metals on one substrate didn't: they were 0.44 eV off against 0.38, though 70% of those measured at 0.2 eV or more had the right sign. The works were compared with those of 62 pairs, mostly from liquid drops on ceramics or glass and then raised by 28% (the median by which the solid metals' calculated surface energies exceed their liquids' measured surface tensions), and were 0.76 J/m² too high on average, most of all on nitrides, SiC and diamond, and their differences were worse than predicting none (1.04 against 0.54 J/m²). The dipole is unchecked. Where two metals' barriers were calculated to differ by 0.65 eV or more, the measured difference was typically a third of that, so a ranking of metals is the calculation's, and may not hold in real contacts. The 25 electron barriers that were calculated at 0.6 eV or less, with 1.5 eV or more for holes, were 0.5 eV too low on average. About a fifth of the library was added after this comparison: most of its magnets, ordered alloys and semimetals, every crystal of over 24 atoms, and those with Pr, Nd or a noble gas. Eleven electron barriers with those metals, seven of them Cr's, were then 0.77 eV off, or 0.43 without Cr on BN, which was 2.2 eV too low. Three more were stopped unfinished.", "properties": {"electron barrier": {"bar": "missed, with an error in a change of substrate of 0.63 eV, against a bar of 0.40 and 1.31 for predicting no change", "least_change_taken_as_resolved": "0.65 eV"}, "hole barrier": {"bar": "missed, with an error in a change of substrate of 0.80 eV, against a bar of 0.40 and 1.71 for predicting no change", "least_change_taken_as_resolved": "0.8 eV"}}, "failed": {"a barrier's change between two metals on one substrate": "an error of 0.44 eV, against a bar of 0.40 and 0.38 for predicting no change", "work of separation": "an error in a change of 1.04 J/m², against a bar of 0.45 and 0.54 for predicting no change"}}, "known_limit": "Against measurements of liquid metals on crystals with a gap, this method's works of separation did worse than predicting no change. They are those of ideal, clean faces, and can be many times the measured ones, above all on diamond, SiC and nitrides. Our DFT code often warns that a k-mesh, which is shifted off Γ, lacks the crystal's symmetry. For 107 bulk crystals with that warning, the HSE06 gaps were within 0.1 eV of VASP's. Its effect on the slabs is untested.", "warnings": ["Only those faces of Y₂SiO₅ that have small cells were tried, so it may have one of lower energy.", "Nothing tests how far the two crystals would react in time, or whether this interface could be grown. Other faces, endings or oxygen contents can give very different values."], "substrate": {"formula": "Y2SiO5", "space_group": "C2/c", "lattice_lengths_A": [14.412, 6.704, 10.377], "face": "(10-1)", "cells_in_the_ending": 1, "outer_planes_before_relaxing": "O₄, Y₂ at 0.4 Å, Si₂O₂ at 1.0 Å, Y₂O₂ at 1.7 Å", "on_the_relaxed_bare_face": "each element's outermost atom lies at a depth of 0.0 Å for O, 0.7 Å for Y and 0.8 Å for Si", "hse06_gap_eV": 6.56, "r2scan_rvv10_gap_without_spin_orbit_coupling_eV": 5.42, "spin_orbit_coupling_included": true, "bare_ionisation_energy_eV": 8.19, "bare_electron_affinity_eV": 1.63}, "film": {"formula": "WSi2", "space_group": "I4/mmm", "lattice_lengths_A": [3.204, 3.204, 7.795], "face": "(001)", "cells_in_the_ending": 1, "outer_planes_before_relaxing": "Si, W at 1.3 Å, Si at 2.6 Å", "on_the_relaxed_bare_face": "each element's outermost atom lies at a depth of 0.0 Å for Si and 1.3 Å for W", "note": "The lattice lengths are the unstrained crystal's, and the bare levels the strained film's.", "bare_work_function_eV": 4.62}, "fit": "8 cells of WSi₂(001) on 1 of Y₂SiO₅(10-1), with [100] along [010], in 83.7 Å² and 200 atoms; the film is strained by +4.6% and −2.5% in the plane and −0.3% along its normal", "values": {"electron_barrier_eV": 2.46, "hole_barrier_eV": 4.1, "work_of_separation_J_per_m2": 1.36, "shortest_distance_across_A": 1.76, "interface_dipole_eV": 0.53}, "standard_errors": {}, "definitions": {"electron_barrier_eV": "The substrate's conduction edge less the Fermi level.", "hole_barrier_eV": "The Fermi level less the substrate's valence edge.", "work_of_separation_J_per_m2": "The energy to part the interface into two relaxed slabs, with the film still strained.", "shortest_distance_across_A": "The shortest distance between an atom of the substrate and one of the film.", "interface_dipole_eV": "How far joining raises the film's levels against the substrate's, from where a common vacuum level puts them."}, "search": ["the learned potential PET-MAD, with D3's dispersion, relaxed 32 placings of 2 pairs of endings, and has a work of separation of 1.40 J/m² for this one", "Y₂SiO₅ ends, before relaxing and in one cell of its face, in O₄, Y₂ at 0.4 Å, Si₂O₂ at 1.0 Å, Y₂O₂ at 1.7 Å", "WSi₂ ends, before relaxing and in one cell of its face, in Si, W at 1.3 Å, Si at 2.6 Å"], "other_endings": ["in the same DFT with Y₂SiO₅ ending in O₂, Y₂O₂ at 0.4 Å, Si₂O₂ at 1.2 Å, Y₂O₂ at 1.8 Å, which ranks 0.14 J/m² behind: electron barrier 3.10 eV, hole barrier 3.46 eV, dipole +0.91 eV and work of separation 1.35 J/m², with a bare ionisation energy of 7.17 eV for Y₂SiO₅ and Si–O nearest across (its joined cell's furthest atom, of Si, moved 1.31 Å; less sure, for a rearranged joined cell)"], "bonding": "shortest distance across 1.76 Å (Si–O, the film's atom first); contacts within 1.17 times their covalent radii and 0.7 Å of both atoms' shortest: Si–O 4.8 per nm² at 1.76–1.78 Å, Si–Y 7.2 per nm² at 2.98–3.26 Å, W–Y 2.4 per nm² at 3.36 Å", "structure": {"cell_A": [[6.704, 0.0, 0.0], [0.0, 12.488, 0.0], [0.0, 0.0, 44.8]], "symbols": "O O O O Y Y O O Si Si Y Y O O O O O O O O Y Y Si Si O O Y Y O O O O O O O O Y Y O O Si Si Y Y O O O O O O O O Y Y Si Si O O Y Y O O O O O O O O Y Y O O Si Si Y Y O O O O O O O O Y Y Si Si O O Y Y O O O O O O O O Y Y O O Si Si Y Y O O O O O O O O Y Y Si Si O O Y Y O O O O Si W Si Si W Si Si W Si Si W Si Si W Si Si W Si Si W Si Si W Si Si W Si Si W Si Si W Si Si W Si Si W Si Si W Si Si W Si Si W Si Si W Si Si W Si Si W Si Si W Si Si W Si Si W Si Si W Si Si W Si", "substrate_atoms": 128, "positions_from_the_learned_potential_A": [[1.58, 6.9, 6.78], [1.78, 0.65, 6.78], [0.39, 9.42, 6.62], [2.98, 3.18, 6.64], [1.71, 4.81, 7.34], [1.65, 11.05, 7.34], [3.74, 10.59, 7.57], [6.33, 4.35, 7.57], [0.77, 8.1, 7.48], [2.59, 1.86, 7.49], [5.97, 2.32, 8.29], [4.08, 8.55, 8.29], [1.82, 8.75, 8.61], [1.52, 2.51, 8.61], [3.91, 1.32, 8.33], [6.14, 7.56, 8.31], [6.33, 0.09, 8.97], [3.73, 6.33, 8.97], [1.38, 5.3, 9.55], [1.97, 11.54, 9.55], [4.23, 11.78, 9.38], [5.83, 5.54, 9.38], [2.75, 5.92, 10.21], [0.6, 12.17, 10.21], [5.97, 3.35, 10.17], [4.09, 9.59, 10.17], [1.71, 9.34, 10.74], [1.65, 3.1, 10.74], [3.37, 4.61, 10.95], [6.68, 10.86, 10.94], [2.44, 7.16, 11.18], [0.92, 0.92, 11.18], [4.31, 12.09, 11.7], [5.74, 5.85, 11.7], [3.34, 2.12, 11.99], [0.01, 8.36, 11.99], [4.99, 9.9, 12.18], [5.06, 3.65, 12.18], [0.65, 3.32, 12.66], [2.7, 9.57, 12.66], [3.96, 0.81, 12.73], [6.09, 7.05, 12.73], [2.5, 7.41, 13.4], [0.85, 1.17, 13.4], [5.29, 1.43, 13.47], [4.77, 7.67, 13.47], [0.44, 6.56, 13.87], [2.91, 0.32, 13.87], [2.91, 5.28, 14.07], [0.44, 11.52, 14.07], [4.77, 10.41, 14.48], [5.29, 4.16, 14.48], [0.85, 4.43, 14.55], [2.5, 10.67, 14.55], [6.09, 11.03, 15.22], [3.96, 4.79, 15.22], [2.7, 8.52, 15.29], [0.65, 2.27, 15.29], [5.06, 1.94, 15.77], [4.99, 8.19, 15.77], [0.01, 9.72, 15.96], [3.34, 3.47, 15.96], [5.72, 12.25, 16.21], [4.33, 6.0, 16.21], [0.98, 4.72, 16.8], [2.37, 10.96, 16.8], [6.7, 7.25, 17.05], [3.36, 1.0, 17.05], [1.64, 2.53, 17.24], [1.71, 8.78, 17.24], [4.0, 8.45, 17.72], [6.06, 2.2, 17.72], [0.61, 5.93, 17.79], [2.74, 12.18, 17.79], [5.86, 0.05, 18.47], [4.2, 6.29, 18.47], [1.94, 6.56, 18.54], [1.41, 0.31, 18.54], [3.79, 11.69, 18.94], [6.27, 5.44, 18.94], [6.27, 10.4, 19.14], [3.79, 4.16, 19.14], [1.41, 3.05, 19.54], [1.94, 9.29, 19.54], [4.2, 9.55, 19.61], [5.86, 3.31, 19.61], [2.74, 3.67, 20.29], [0.61, 9.91, 20.29], [6.06, 1.16, 20.36], [4.0, 7.4, 20.36], [1.71, 7.07, 20.84], [1.64, 0.82, 20.84], [3.36, 2.35, 21.03], [6.7, 8.6, 21.03], [2.37, 4.89, 21.27], [0.98, 11.13, 21.27], [4.35, 9.83, 21.87], [5.71, 3.59, 21.87], [3.31, 12.35, 22.18], [0.04, 6.1, 22.2], [4.99, 7.64, 22.28], [5.07, 1.39, 22.29], [0.62, 1.11, 22.82], [2.73, 7.35, 22.81], [3.96, 11.02, 22.88], [6.09, 4.77, 22.89], [2.44, 5.13, 23.51], [0.9, 11.38, 23.51], [5.3, 11.63, 23.61], [4.75, 5.38, 23.62], [0.41, 4.25, 24.04], [2.93, 10.5, 24.03], [2.81, 2.89, 24.18], [0.53, 9.13, 24.19], [4.83, 8.21, 24.67], [5.22, 1.97, 24.67], [0.78, 2.1, 24.81], [2.56, 8.35, 24.8], [6.18, 8.81, 25.35], [3.87, 2.57, 25.34], [2.77, 6.26, 25.3], [0.56, 0.01, 25.3], [5.22, 12.23, 25.85], [4.82, 5.99, 25.85], [6.69, 7.53, 26.25], [3.35, 1.29, 26.25], [6.16, 10.15, 26.29], [3.88, 3.9, 26.29], [6.69, 10.54, 38.18], [5.01, 12.1, 36.92], [6.69, 10.54, 35.67], [5.02, 12.1, 34.37], [6.69, 10.54, 33.1], [5.01, 12.09, 31.79], [6.69, 10.55, 30.52], [5.01, 12.1, 29.2], [6.6, 10.4, 27.99], [6.69, 7.41, 38.18], [5.01, 8.98, 36.92], [6.69, 7.41, 35.67], [5.02, 8.97, 34.37], [6.69, 7.41, 33.1], [5.01, 8.97, 31.81], [6.7, 7.4, 30.52], [5.01, 8.97, 29.33], [0.04, 7.43, 28.01], [6.69, 4.29, 38.18], [5.01, 5.85, 36.92], [6.69, 4.29, 35.67], [5.02, 5.85, 34.37], [6.69, 4.29, 33.1], [5.02, 5.85, 31.79], [6.7, 4.31, 30.47], [5.02, 5.85, 29.2], [0.02, 4.29, 27.85], [6.69, 1.17, 38.18], [5.01, 2.73, 36.92], [6.69, 1.17, 35.67], [5.02, 2.73, 34.37], [6.69, 1.17, 33.1], [5.03, 2.73, 31.81], [6.7, 1.14, 30.49], [5.02, 2.72, 29.33], [6.67, 1.31, 27.92], [3.34, 10.54, 38.18], [1.66, 12.1, 36.92], [3.34, 10.54, 35.67], [1.66, 12.1, 34.37], [3.34, 10.54, 33.1], [1.67, 12.09, 31.8], [3.34, 10.55, 30.47], [1.64, 12.09, 29.23], [3.33, 10.52, 27.85], [3.34, 7.41, 38.18], [1.66, 8.98, 36.92], [3.34, 7.41, 35.67], [1.66, 8.97, 34.37], [3.34, 7.41, 33.1], [1.67, 8.97, 31.8], [3.34, 7.39, 30.48], [1.67, 8.98, 29.23], [3.37, 7.56, 27.92], [3.34, 4.29, 38.18], [1.66, 5.85, 36.92], [3.34, 4.29, 35.67], [1.66, 5.85, 34.37], [3.34, 4.29, 33.1], [1.66, 5.85, 31.8], [3.34, 4.3, 30.52], [1.68, 5.85, 29.24], [3.43, 4.16, 27.99], [3.34, 1.17, 38.18], [1.66, 2.73, 36.92], [3.34, 1.17, 35.67], [1.66, 2.73, 34.37], [3.34, 1.17, 33.1], [1.66, 2.73, 31.8], [3.33, 1.16, 30.52], [1.66, 2.74, 29.23], [3.3, 1.19, 28.0]], "relaxed_positions_A": [[1.58, 6.9, 6.78], [1.78, 0.65, 6.78], [0.39, 9.42, 6.62], [2.98, 3.18, 6.64], [1.71, 4.81, 7.34], [1.65, 11.05, 7.34], [3.74, 10.59, 7.57], [6.33, 4.35, 7.57], [0.77, 8.1, 7.48], [2.59, 1.86, 7.49], [5.97, 2.32, 8.29], [4.08, 8.55, 8.29], [1.82, 8.75, 8.61], [1.52, 2.51, 8.61], [3.91, 1.32, 8.33], [6.14, 7.56, 8.31], [6.33, 0.09, 8.97], [3.73, 6.33, 8.97], [1.38, 5.3, 9.55], [1.97, 11.54, 9.55], [4.23, 11.78, 9.38], [5.83, 5.54, 9.38], [2.75, 5.92, 10.21], [0.6, 12.17, 10.21], [5.97, 3.35, 10.17], [4.09, 9.59, 10.17], [1.71, 9.34, 10.74], [1.65, 3.1, 10.74], [3.37, 4.61, 10.95], [6.68, 10.86, 10.94], [2.44, 7.16, 11.18], [0.92, 0.92, 11.18], [4.31, 12.09, 11.7], [5.74, 5.85, 11.7], [3.34, 2.12, 11.99], [0.01, 8.36, 11.99], [4.99, 9.9, 12.18], [5.06, 3.65, 12.18], [0.65, 3.32, 12.66], [2.7, 9.57, 12.66], [3.96, 0.81, 12.73], [6.09, 7.05, 12.73], [2.5, 7.41, 13.4], [0.85, 1.17, 13.4], [5.29, 1.43, 13.47], [4.77, 7.67, 13.47], [0.44, 6.56, 13.87], [2.91, 0.32, 13.87], [2.91, 5.28, 14.07], [0.44, 11.52, 14.07], [4.77, 10.41, 14.48], [5.29, 4.16, 14.48], [0.85, 4.43, 14.55], [2.5, 10.67, 14.55], [6.09, 11.03, 15.22], [3.96, 4.79, 15.22], [2.7, 8.52, 15.29], [0.65, 2.27, 15.29], [5.06, 1.94, 15.77], [4.99, 8.19, 15.77], [0.01, 9.72, 15.96], [3.34, 3.47, 15.96], [5.72, 12.25, 16.21], [4.33, 6.0, 16.21], [0.98, 4.72, 16.8], [2.37, 10.96, 16.8], [6.7, 7.25, 17.05], [3.36, 1.0, 17.05], [1.64, 2.53, 17.24], [1.71, 8.78, 17.24], [4.0, 8.45, 17.72], [6.06, 2.2, 17.72], [0.61, 5.93, 17.79], [2.74, 12.18, 17.79], [5.86, 0.05, 18.47], [4.2, 6.29, 18.47], [1.94, 6.56, 18.54], [1.41, 0.31, 18.54], [3.79, 11.69, 18.94], [6.27, 5.44, 18.94], [6.27, 10.4, 19.14], [3.79, 4.16, 19.14], [1.41, 3.05, 19.54], [1.94, 9.29, 19.54], [4.2, 9.55, 19.61], [5.86, 3.31, 19.61], [2.74, 3.67, 20.29], [0.61, 9.91, 20.29], [6.06, 1.16, 20.36], [4.0, 7.4, 20.36], [1.71, 7.07, 20.84], [1.64, 0.82, 20.84], [3.35, 2.35, 21.03], [6.7, 8.6, 21.03], [2.37, 4.9, 21.26], [0.98, 11.14, 21.26], [4.38, 9.84, 21.85], [5.68, 3.6, 21.85], [3.34, 12.35, 22.15], [0.01, 6.11, 22.15], [4.99, 7.65, 22.3], [5.07, 1.4, 22.3], [0.61, 1.1, 22.8], [2.74, 7.34, 22.8], [3.96, 11.02, 22.87], [6.09, 4.78, 22.87], [2.47, 5.12, 23.51], [0.88, 11.36, 23.51], [5.28, 11.63, 23.63], [4.77, 5.38, 23.63], [0.44, 4.23, 23.97], [2.91, 10.48, 23.97], [2.82, 2.88, 24.21], [0.53, 9.13, 24.21], [4.84, 8.22, 24.64], [5.21, 1.98, 24.64], [0.78, 2.1, 24.79], [2.57, 8.35, 24.8], [6.17, 8.81, 25.36], [3.88, 2.57, 25.36], [2.74, 6.24, 25.3], [0.61, -0.0, 25.3], [5.27, 12.26, 25.87], [4.78, 6.01, 25.87], [6.65, 7.54, 26.31], [3.4, 1.3, 26.31], [6.15, 10.14, 26.31], [3.9, 3.9, 26.31], [6.7, 10.56, 38.27], [5.02, 12.12, 37.0], [6.7, 10.56, 35.76], [5.02, 12.12, 34.46], [6.7, 10.56, 33.18], [5.02, 12.12, 31.87], [6.69, 10.57, 30.58], [5.04, 12.12, 29.22], [6.56, 10.43, 28.02], [6.7, 7.43, 38.27], [5.02, 9.0, 37.0], [6.7, 7.43, 35.76], [5.02, 8.99, 34.46], [6.7, 7.43, 33.18], [5.01, 8.99, 31.9], [6.71, 7.42, 30.59], [5.05, 8.99, 29.42], [-0.01, 7.44, 28.07], [6.7, 4.31, 38.27], [5.02, 5.87, 37.0], [6.7, 4.31, 35.76], [5.02, 5.87, 34.46], [6.7, 4.31, 33.18], [5.02, 5.88, 31.87], [6.69, 4.35, 30.51], [5.01, 5.88, 29.22], [-0.1, 4.11, 27.79], [6.7, 1.19, 38.27], [5.02, 2.75, 37.0], [6.7, 1.19, 35.76], [5.02, 2.75, 34.46], [6.7, 1.19, 33.18], [5.03, 2.75, 31.9], [6.71, 1.15, 30.51], [5.0, 2.75, 29.42], [6.6, 1.58, 27.83], [3.35, 10.56, 38.27], [1.67, 12.12, 37.0], [3.35, 10.56, 35.76], [1.67, 12.12, 34.46], [3.35, 10.56, 33.18], [1.67, 12.11, 31.86], [3.36, 10.6, 30.51], [1.67, 12.1, 29.32], [3.45, 10.35, 27.78], [3.35, 7.43, 38.27], [1.67, 9.0, 37.0], [3.35, 7.43, 35.76], [1.67, 8.99, 34.46], [3.35, 7.43, 33.18], [1.68, 9.0, 31.87], [3.33, 7.4, 30.51], [1.64, 9.01, 29.27], [3.44, 7.83, 27.83], [3.35, 4.31, 38.27], [1.67, 5.87, 37.0], [3.35, 4.31, 35.76], [1.67, 5.87, 34.46], [3.35, 4.31, 33.18], [1.67, 5.87, 31.86], [3.35, 4.33, 30.59], [1.68, 5.85, 29.32], [3.49, 4.18, 28.02], [3.35, 1.19, 38.27], [1.67, 2.75, 37.0], [3.35, 1.19, 35.76], [1.67, 2.75, 34.46], [3.35, 1.19, 33.18], [1.66, 2.75, 31.87], [3.34, 1.17, 30.59], [1.7, 2.77, 29.28], [3.36, 1.2, 28.07]], "largest_force_eV_per_A": 0.068}, "run_times": ["structure search with the learned potential PET-MAD and D3 (200 atoms): 723 s on 16 vCPUs (AMD EPYC).", "r²SCAN+rVV10 potentials and edges of a bulk crystal in our DFT code (32 atoms): 22 s on 16 vCPUs (Intel Xeon).", "HSE06 band edges of a bulk crystal in our DFT code (32 atoms): 7 s on 60 vCPUs (AMD EPYC).", "r²SCAN+rVV10 relaxation of a slab in our DFT code, 5 runs (72 to 200 atoms): 42 to 1,751 s each on 16 vCPUs (AMD EPYC, Intel Xeon).", "r²SCAN+rVV10 single point of a slab in our DFT code, 2 runs (200 atoms): 362 to 383 s each on 60 vCPUs (AMD EPYC, Intel Xeon).", "r²SCAN+rVV10 single point of a slab in our DFT code, 3 runs (72 to 128 atoms): 50 to 591 s each on 16 vCPUs (AMD EPYC, Intel Xeon)."]}